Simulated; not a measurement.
{"formula": "SrTcH9", "space_group": "P6_3/mmc", "property": "band gap", "method": {"name": "HSE06, without phonons or spin–orbit coupling, but for the values that name the coupling", "program": "dft", "known_error": "In our tests on crystals other than halides to which it gave 4 to 6 eV, HSE06 missed 14 measured band gaps by 0.4 eV on average, nearly always too narrow, and 28 edges of absorption by as much, either way."}, "structure": {"cell": {"a": 5.008, "c": 9.181}, "sites": [["Sr", "2a", 0, 0, 0], ["Tc", "2c", "1/3", "2/3", 0.25], ["H", "6h", 0.1447, 0.2894, 0.25], ["H", "12k", 0.4711, 0.9422, 0.1213]], "relaxed_in": "r²SCAN", "starting_structure": "a guess, made by putting other elements into another crystal's structure, and relaxing or resizing it with learned potentials"}, "values": {"band_gap_eV": 4.29, "gap_type": "direct", "valence_top_at": "Γ", "conduction_bottom_at": "Γ", "least_direct_gap_eV": 4.29, "band_gap_with_spin_orbit_eV": 4.21}, "ground_state": {"method": "r²SCAN", "program": "dft", "energy_above_hull_meV_per_atom": 0, "band_gap_eV": 3.63, "magnetic_order": "none"}, "notes_on_the_results": {"notes": ["The gap with spin–orbit coupling is HSE06's, less the 0.08 eV that the coupling takes from the gap in r²SCAN on this structure."]}, "run_times": {"this_property": ["HSE06 single point (22 atoms, 32 k-points): 9 s on 16 vCPUs (AMD EPYC).", "r²SCAN+SOC single point with band energies (22 atoms, 75 k-points, with a search for the band edges over many further k-points): 6 s on 16 vCPUs (AMD EPYC).", "Together these used 4.0 vCPU-minutes.", "Of these, the runs added for a study of the band edges with spin–orbit coupling (methods run: r²SCAN+SOC) used 96 vCPU-seconds.", "A calculation may also rest on runs that weren't added for it."]}}